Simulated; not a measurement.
{"property": "nucleation of a metal on a surface: a small cluster, flat against heaped", "metal": "Ti", "atoms": 4, "substrate": "bare cubic TaN(100), distorted", "series": ["Ti clusters on bare cubic TaN(100), distorted, by the number of atoms", "Clusters of 4 atoms on bare cubic TaN(100), distorted, by the metal", "Clusters of 4 Ti atoms, by the substrate"], "slab": "The slab was cut from the bulk crystal, with 3 atomic layers. The lowest is held at the bulk's places. Its cell has 96 atoms. Real cubic TaN has vacancies. This perfect, thin slab distorts, which in r²SCAN+rVV10 lifts one top N in four and lowers the energy by about 0.17 eV for each top Ta. That pattern is this cell's, not a measured one, and another functional or an adsorbate can change it. ", "method": "Plane-wave PAW DFT, with a dipole correction, a 3×3 k-mesh and 0.15 eV of Gaussian smearing, from which the energies are extrapolated to none. PBEsol (cutoff 510 eV) chose the structures. r²SCAN+rVV10 (510 eV) and RPBE (510 eV) relaxed those again wherever they give a value, with no wider search. All are on r²SCAN+rVV10's lattice. In the DFT code each final energy had a search for lower electronic states with collinear spins, which doesn't try every magnetic order. There is no spin–orbit, zero-point or thermal term, and no vibrations were calculated. The free atom is in each method's lowest state, which needn't be the real atom's.", "search": "The learned potentials PET-MAD-S v1.6.0 and PET-OMat-S v1.0.0 (with D3) and a third one relaxed 562 random, grown and altered starts, some of them as deep as the lone adatom, and any that split or came within 4.3 Å of its periodic image was dropped. PBEsol at 450 eV on a 2×2 k-mesh shifted off Γ began to relax 31 of their low structures, and went on with 9, of which 4 had the full settings. A potential also chose some of the relaxations' steps, but every structure here ends on DFT's own forces (at most 0.06 eV/Å, or 0.08 in the other relaxed methods). In RPBE and r²SCAN+rVV10 the lone adatom is a lower one, at another site or spin than the one that is printed, from a separate search for its diffusion in the same cell. The clusters had no such search, so that is left out of the agreement on the binding's sign.", "definitions": "A cluster is heaped if an atom sits on top of others, or stands over 1.2 Å above one and clearly further from the slab, so an upright one counts. Any other is called flat, and can be tilted, puckered or even three-dimensional. Either may be a saddle. One under which a bond of the slab has parted counts apart, as reacted. Reactions, alloying and defects weren't searched for. But for their difference, the energies are of the lower of flat and heaped, and a positive binding is a gain.", "known_errors": "This method missed our own marks against measurements. In r²SCAN+rVV10, dimers' binding on metals had a median error of 47% (0.09 eV; always guessing the measured median gives 34%), too strong in 6 of 14, with the right sign in 10 of 11 changes over 0.1 eV. Lone atoms' binding, nearly all on metals, had a median error of 26% (0.53 eV; always guessing the measured median gives 15%), too strong in 21 of 26, with the right sign in 48 of 62 changes over 0.1 eV. Whether the flat cluster of six is the lower gave the observed wetting in 50 of 59 pairs, and wrongly said 'wets' in 9 and 'does not wet' in 0, while guessing that metals alone are wetted gets 50. No nitride, silica or passivated face was among these. A search of twice the effort from another seed, on 25 random pairs of this sort, ended over 0.1 eV lower for 8 of 129 structures and as much higher for 1 (by at most 1.2 eV, or 11% of that one's binding against free atoms). It found 6 forms that the first hadn't, and missed 3. With a denser mesh (and a metal one layer thicker) or a wider sheet, the binding per atom of 12 clusters of four against free atoms moved by at most 0.09 eV (2%). Heaped less flat moved by at most 0.11 eV (10% of its mean size), but for one case whose new search missed the lowest heap, by 2.0 eV.", "doubts": ["Some of these results are doubtful; see the notes after them."], "energies_eV": {"heaped less flat, for the whole cluster (positive if flat is lower)": {"PBEsol": 3.13, "r²SCAN+rVV10": 2.66, "RPBE": 2.37}, "binding per atom, against lone adatoms": {"PBEsol": 1.12, "r²SCAN+rVV10": 0.87, "RPBE": 0.64}, "binding of the last atom, against a lone adatom": {"PBEsol": 2.14, "r²SCAN+rVV10": 1.8, "RPBE": 1.6}, "energy per atom over the bulk metal": {"PBEsol": 0.43, "r²SCAN+rVV10": 0.45, "RPBE": 0.6}, "binding per atom, against free atoms": {"PBEsol": 5.39, "r²SCAN+rVV10": 4.42, "RPBE": 4.22}, "binding against two clusters, of 2 and 2 atoms": {"PBEsol": 2.0, "r²SCAN+rVV10": 1.72, "RPBE": 1.9}}, "agreement_on_the_sign": {"heaped less flat, for the whole cluster (positive if flat is lower)": "all 3 methods agree"}, "reacted_over_the_lowest_intact_in_PBEsol_eV": -1.49, "structures_in_PBEsol": {"surface_cell_ang": [[12.41, 0.0], [0.0, 12.41]], "flat": {"shape": "planar", "raised_atoms": 0, "distances_between_neighbours_ang": [2.61, 2.64, 2.68, 2.7, 3.16], "each_atom's_nearest_in_the_slab_ang": ["N 2.03", "N 1.93", "N 2.04", "N 1.93"], "heights_over_the_clean_slab's_highest_atom_but_H_ang": [1.69, 1.54, 1.72, 1.55], "largest_move_of_a_slab_atom_but_H_ang": 0.38, "bader_charge_e": 2.11, "atoms'_Hirshfeld_moments_muB": [0.0, 0.0, 0.0, 0.0], "moment_of_the_cell_muB": 0.0, "work_function_eV": 3.31, "binding_within_the_cluster_lifted_off_and_frozen_eV": 8.65, "binding_of_that_frozen_cluster_to_the_slab_eV": 12.91, "distance_to_its_periodic_image_ang": 9.7, "atoms_from_its_middle_ang": ["Ti -1.15 1.13 0.06", "Ti 1.50 1.51 -0.08", "Ti 1.10 -1.09 0.09", "Ti -1.46 -1.55 -0.07"], "nearest_slab_atoms_ang": ["N -1.55 -1.63 -2.00", "N 1.64 1.57 -2.01", "N -1.63 1.56 -1.86", "N 1.61 -1.61 -1.81", "Ta 0.00 0.00 -1.98", "Ta -0.02 3.12 -1.90", "Ta -3.20 -0.05 -1.92", "Ta 0.09 -3.25 -1.94", "Ta 3.22 -0.09 -1.93", "Ta -3.23 -3.12 -1.99", "Ta 3.23 3.20 -2.00"]}, "heaped": {"shape": "three-dimensional", "raised_atoms": 1, "distances_between_neighbours_ang": [2.61, 2.64, 2.68, 2.7, 2.74, 3.14], "each_atom's_nearest_in_the_slab_ang": ["N 2.08", "N 2.07", "N 1.96", "Ta 4.26"], "heights_over_the_clean_slab's_highest_atom_but_H_ang": [1.79, 1.71, 1.58, 3.86], "largest_move_of_a_slab_atom_but_H_ang": 0.38, "bader_charge_e": 1.62, "atoms'_Hirshfeld_moments_muB": [0.8, 0.8, 0.3, 2.4], "moment_of_the_cell_muB": 4.5, "work_function_eV": 3.28, "binding_within_the_cluster_lifted_off_and_frozen_eV": 9.81, "binding_of_that_frozen_cluster_to_the_slab_eV": 8.62, "distance_to_its_periodic_image_ang": 9.8, "atoms_from_its_middle_ang": ["Ti 1.58 0.69 -0.44", "Ti -0.60 -1.59 -0.52", "Ti -1.04 0.98 -0.66", "Ti 0.06 -0.08 1.62"], "nearest_slab_atoms_ang": ["N -1.11 1.08 -2.61", "N -1.01 -2.12 -2.48", "N 2.20 1.05 -2.39", "Ta 0.59 -0.49 -2.58", "Ta 0.60 2.60 -2.51", "Ta -2.70 -0.61 -2.53", "Ta -2.71 2.71 -2.61", "Ta 0.63 -3.73 -2.60", "Ta 3.65 -0.61 -2.62", "N 2.09 -2.12 -2.44"]}, "reacted": {"shape": "planar", "distances_between_neighbours_ang": [2.67, 2.71, 2.89, 2.89], "each_atom's_nearest_in_the_slab_ang": ["N 1.91, N 1.94", "N 1.85, N 1.96", "N 1.89, N 2.05", "N 1.91, N 2.04"], "heights_over_the_clean_slab's_highest_atom_but_H_ang": [1.56, 2.0, 1.54, 1.56], "slab_bonds_parted": {"N–Ta": 9}, "largest_move_of_a_slab_atom_but_H_ang": 2.96, "bader_charge_e": 3.96, "atoms'_Hirshfeld_moments_muB": [0.1, 0.2, 0.1, 0.2], "moment_of_the_cell_muB": 0.6, "work_function_eV": 3.06, "distance_to_its_periodic_image_ang": 9.5, "atoms_from_its_middle_ang": ["Ti -1.37 1.46 -0.11", "Ti 1.24 -1.34 0.34", "Ti 1.51 1.32 -0.12", "Ti -1.39 -1.43 -0.10"], "nearest_slab_atoms_ang": ["N 2.33 -2.33 -0.80", "N 1.88 3.07 -0.73", "N -0.09 0.10 0.27", "N -1.42 -1.71 -2.00", "N -1.43 1.58 -2.04", "Ta 0.05 -0.03 -2.02", "Ta 0.24 3.13 -1.90", "Ta 0.50 -3.06 -1.82", "Ta -3.11 -0.03 -1.99", "Ta 3.06 -0.50 -1.83", "Ta -3.04 3.06 -2.00", "Ta 3.36 2.96 -2.02", "Ta -3.00 -3.33 -2.02"]}}, "lone_adatom": {"binding_against_the_free_atom_eV": {"PBEsol": 4.27, "r²SCAN+rVV10": 3.56, "RPBE": 3.58}, "in_PBEsol": {"each_atom's_nearest_in_the_slab_ang": ["N 1.85"], "heights_over_the_clean_slab's_highest_atom_but_H_ang": [1.47], "largest_move_of_a_slab_atom_but_H_ang": 0.15, "bader_charge_e": 0.67, "atoms'_Hirshfeld_moments_muB": [0.0], "moment_of_the_cell_muB": 0.0, "work_function_eV": 3.2}}, "free_atom's_unpaired_electrons": {"PBEsol": 4.0, "r²SCAN+rVV10": 4.0, "RPBE": 3.7}, "bulk_metal_cohesive_energy_eV": {"PBEsol": 5.82, "r²SCAN+rVV10": 4.88, "RPBE": 4.81}, "clean_slab_in_PBEsol": {"work_function_eV": 3.39}, "other_runs": "Those of the lone adatom, the clean slab and the other references are in this pair's record of two atoms, and each smaller cluster's in its own.", "notes_on_the_results": {"doubts": ["The lone adatom is only metastable. A separate search found one that stretches or opens a bond of the surface, and is more strongly bound by 0.47 eV in r²SCAN+rVV10 (12% of its binding).", "With 2, 3 and 4 Ti a reacted structure lies lower in PBEsol, so the intact ones that the energies use are only metastable.", "The clean slab is magnetic in r²SCAN+rVV10, which may be an artefact, and the energies there include whatever of that magnetism the metal quenches."]}, "run_times": ["relaxations with a learned potential, and not DFT, 5 runs (100 atoms): 1 to 19 s each on one shared H100.", "search for a cluster's structures on the learned potential PET-MAD-S v1.6.0 (100 atoms): 863 s on 8 vCPUs (AMD EPYC).", "search for a cluster's structures on the learned potential PET-OMat-S v1.0.0 (100 atoms): 419 s on 8 vCPUs (AMD EPYC).", "PBEsol points of a first look at a cluster, in the DFT code, 7 runs (100 atoms): 127 to 354 s each on 16 vCPUs (AMD EPYC).", "PBEsol points of a first look at a cluster (first steps chosen on PET-MAD-S v1.6.0, corrected to them), in the DFT code, 7 runs (100 atoms): 190 to 542 s each on 16 vCPUs (AMD EPYC).", "PBEsol points of a first look at a cluster (first steps chosen on PET-OMat-S v1.0.0, corrected to them), in the DFT code, 9 runs (100 atoms): 213 to 383 s each on 16 vCPUs (AMD EPYC).", "PBEsol points that relax a cluster (first steps chosen on PET-MAD-S v1.6.0, corrected to them), in the DFT code, 2 runs (100 atoms): 281 to 410 s each on 8 vCPUs (AMD EPYC).", "PBEsol points that relax a cluster, in the DFT code (100 atoms): 152 s on 8 vCPUs (AMD EPYC).", "PBEsol points that relax a cluster (first steps chosen on PET-OMat-S v1.0.0, corrected to them), in the DFT code (100 atoms): 275 s on 8 vCPUs (AMD EPYC).", "PBEsol points that relax a cluster (first steps chosen on PET-MAD-S v1.6.0, corrected to them), in the DFT code, 2 runs (100 atoms): 644 to 879 s each on 16 vCPUs (AMD EPYC).", "PBEsol points that relax a cluster, in the DFT code (100 atoms): 238 s on 16 vCPUs (AMD EPYC).", "PBEsol points that relax a cluster (first steps chosen on PET-OMat-S v1.0.0, corrected to them), in the DFT code (100 atoms): 1,048 s on 16 vCPUs (AMD EPYC).", "PBEsol points that relax a cluster, with the search for lower states (first steps chosen on PET-OMat-S v1.0.0, corrected to them), in the DFT code (100 atoms): 496 s on 32 vCPUs (AMD EPYC).", "PBEsol points that relax a cluster, with the search for lower states, in the DFT code (100 atoms): 789 s on 32 vCPUs (AMD EPYC).", "PBEsol points that relax a cluster, with the search for lower states (first steps chosen on PET-MAD-S v1.6.0, corrected to them), in the DFT code, 2 runs (100 atoms): 1,139 to 1,316 s each on 32 vCPUs (AMD EPYC, Intel Xeon).", "search for a cluster's structures at the lone adatom's depth, on the learned potential PET-MAD-S v1.6.0 (100 atoms): 136 s on 16 vCPUs (Intel Xeon).", "search for a cluster's structures at the lone adatom's depth, on the learned potential PET-OMat-S v1.0.0 (100 atoms): 105 s on 16 vCPUs (AMD EPYC).", "PBEsol points of a first look at a cluster (first steps chosen on PET-MAD-S v1.6.0, corrected to them), in the DFT code, 4 runs (100 atoms): 25 to 35 s each on one H100.", "PBEsol points of a first look at a cluster (first steps chosen on PET-OMat-S v1.0.0, corrected to them), in the DFT code, 4 runs (100 atoms): 29 to 33 s each on one H100.", "PBEsol points that relax a cluster (first steps chosen on PET-MAD-S v1.6.0, corrected to them), in the DFT code (100 atoms): 57 s on one H100.", "r²SCAN+rVV10 points that relax a cluster, with the search for lower states (first steps chosen on PET-OMat-S v1.0.0, corrected to them), in the DFT code (100 atoms): 6,605 s on 32 vCPUs (Intel Xeon).", "RPBE points that relax a cluster, with the search for lower states (first steps chosen on PET-OMat-S v1.0.0, corrected to them), in the DFT code (100 atoms): 948 s on 32 vCPUs (AMD EPYC).", "PBEsol single points of a cluster lifted off its slab, with the search for lower states, in the DFT code, 2 runs (4 atoms): 48 to 52 s each on 8 vCPUs (AMD EPYC).", "r²SCAN+rVV10 points that relax a cluster, with the search for lower states, in the DFT code, 2 runs (100 atoms): 4,205 to 6,410 s each on 32 vCPUs (AMD EPYC, AMD EPYC 9755).", "RPBE points that relax a cluster, with the search for lower states, in the DFT code (100 atoms): 2,448 s on 32 vCPUs (AMD EPYC)."]}